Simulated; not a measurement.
{"formula": "CsRbZnF5", "space_group": "Pmmm", "property": "magnetic ordering temperature, exchange couplings and magnons", "method": {"name": "r²SCAN linear response, with a classical Monte Carlo", "program": "The DFT code and UppASD 6.0.2", "known_error": "Our tests had too few crystals with such spins to give its error."}, "notes": ["These values belong to the calculated collinear order, which may well not be the real one, and another order would have others.", "The spins are turned slightly, with all the electrons free to relax, and the energy is mapped on E = −Σ J e·e over pairs of unit vectors, so a positive J favours parallel spins.", "The response is on a k-mesh of 105 points, with 172 empty bands and a smearing of 0.05 eV.", "The Curie–Weiss temperature is much rougher than an ordering temperature, and can have the wrong sign where couplings compete.", "An element's sites are numbered as they come in the structure.", "The remaining notes are on the crystal's structure and ground state.", "By the formula's charges, its anions' p bands have holes, which r²SCAN tends to spread too far. A real crystal would probably trap those, on single anions or between two, and so have a wider gap.", "r²SCAN can choose the wrong magnetic order, or give one to a crystal that really has none."], "caution": "Some of these results are doubtful; see the notes after them.", "values": {"neel_temperature_K": null}, "structure": {"cell": {"a": 4.145, "b": 5.946, "c": 6.409}, "sites": [["Cs", "1a", 0, 0, 0], ["Rb", "1g", 0, 0.5, 0.5], ["Zn", "1d", 0.5, 0, 0.5], ["F", "1c", 0, 0, 0.5], ["F", "4v", 0.5, 0.2245, 0.2937]], "relaxed_in": "r²SCAN", "starting_structure": "a guess, made by putting other elements into another crystal's structure, and relaxing or resizing it with learned potentials"}, "ground_state": {"method": "r²SCAN", "program": "dft", "energy_above_hull_meV_per_atom": 0, "magnetic_order": "antiferromagnetic"}, "notes_on_the_results": {"notes": ["None of the figures below is given as a value, since its spins lie on molecules or small clusters, whose atoms turn together, and the model takes each atom for a spin of its own.", "In this calculation it is an insulator, with a gap of 0.28 eV. That is judged on a k-mesh, between whose points so narrow a gap may close. Its spins are Zn 0.46 and F2 0.13 μB, with what they induce around them.", "The chief couplings in meV, each with the first atom's number of such neighbours and how their spins lie: Zn–F2 +81.1 (4 at 1.88 Å, parallel); F2–F2 +2.1 (1 at 2.64 Å, parallel), +2.3 (1 at 2.67 Å, parallel), +0.8 (1 at 3.28 Å, opposed), +17.3 (1 at 3.76 Å, parallel), +0.1 (1 at 3.76 Å, opposed); Zn–Zn −0.05 (2 at 4.15 Å, opposed).", "All of one atom's couplings add up to: Zn +327, F2 +103 meV. In such a sum each counts as positive where it favours this order. The model fades them out between 7 and 14 Å, and each sum is of the faded ones, though the chief couplings are given whole. In the model, parallel spins lie 0.60 meV per spin above this order, with the structure held.", "In the model this order is stable against every small turn, so no spiral, canting or other order lies lower.", "In a classical Monte Carlo (UppASD) it is disordered even at a twenty-fifth of the 675 K of mean field, so no ordering temperature or magnons are given. Its couplings of over a twentieth of the strongest join the spins only into small groups. The Curie–Weiss temperature is +552 K for these classical spins.", "With the same couplings, quantum spins that all had one S would have mean-field and Curie–Weiss temperatures (S + 1)/S times as large as these classical ones. But the model's moments differ in size, and if the real spins do too, no such factor holds."]}, "run_times": {"this_property": ["r²SCAN single point (16 atoms, 45 k-points, spin-polarised, light settings): 10 s on 4 vCPUs (Intel Xeon).", "r²SCAN single point with exchange couplings (16 atoms, 105 k-points, spin-polarised): 10 min on 16 vCPUs (Intel Xeon).", "UppASD, classical Heisenberg Monte Carlo temperature scan with the model's ground state and spin waves (10 spins and 1,830 couplings per cell, supercells of some thousands of spins): 7 s on 16 vCPUs (AMD EPYC).", "Together these used 2.8 vCPU-hours."]}}